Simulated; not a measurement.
{"material": "amorphous Si₉₅Sc₅ oxynitride with 33% N", "family": "silicate, aluminate and oxynitride glasses", "design": {"Al": 0, "Mg": 0, "Sr": 0, "La": 0, "Y": 0, "Sc": 5, "Ta": 0, "Ti": 0, "nitrogen": 33}, "nominal_atomic_percent": {"Si": 35.25, "Sc": 1.85, "O": 42.14, "N": 20.76}, "method": "One small cell of this glass, which a learned potential quenched from the melt. r²SCAN in the DFT code relaxed the atoms without spin, in a cell whose volume the potential had set, and HSE06 was run on the result. A gap lies between a cell's highest filled and lowest empty levels at Γ, so tail and defect states count. The formation energy is from the elements' crystals and O₂ and N₂ molecules, with no correction. The quench is many orders of magnitude faster than any real melt's, and the glass has no hydrogen or pores, so a deposited film may be denser or lighter. This composition may crystallise, unmix or lose nitrogen when it is really melted.", "check_against_measurements": "None of these values has been checked against measurements.", "atoms_in_the_cell": {"N": 17, "O": 34, "Sc": 1, "Si": 29}, "shows_crystalline_order": false, "formation_energy_ev_per_atom": -2.186, "r2scan_gap_ev": 3.173, "hse06_gap_ev": 4.215, "relaxation": {"converged": true, "steps": 8, "energy_change_ev": -0.099, "largest_force_left_ev_per_angstrom": 0.048}, "structure_from_the_learned_potential": {"cubic_cell_side_angstrom": 10.146, "positions_angstrom": {"N": [[4.957, 9.936, 6.132], [4.555, 7.918, 8.115], [7.389, 1.027, 7.365], [6.816, 9.157, 9.202], [6.862, 6.486, 7.778], [0.899, 6.991, 2.281], [0.019, 1.679, 1.044], [6.229, 3.767, 7.932], [0.933, 9.077, 0.919], [1.754, 1.887, 3.537], [4.332, 9.641, 3.508], [3.635, 7.596, 1.294], [2.736, 2.931, 1.281], [6.631, 1.753, 9.981], [2.121, 7.205, 7.075], [8.622, 5.475, 6.44], [6.147, 6.86, 0.296]], "O": [[4.593, 5.06, 1.861], [1.767, 6.629, 9.765], [2.407, 1.819, 5.912], [9.868, 4.529, 2.959], [8.76, 2.842, 8.751], [9.912, 1.101, 5.147], [3.5, 3.126, 8.683], [0.933, 3.594, 9.639], [6.02, 1.881, 5.013], [9.506, 0.026, 9.013], [0.943, 5.017, 7.469], [9.648, 9.151, 3.464], [8.639, 3.97, 0.875], [5.148, 9.935, 1.072], [6.068, 7.953, 2.606], [8.524, 8.036, 1.403], [7.611, 5.863, 2.409], [1.861, 1.14, 9.52], [0.177, 8.92, 6.001], [0.3, 3.47, 5.494], [2.553, 9.056, 5.089], [4.284, 5.36, 9.541], [4.373, 7.297, 5.462], [4.545, 0.456, 8.831], [4.149, 5.263, 7.088], [7.714, 9.91, 5.057], [7.321, 3.448, 3.224], [8.275, 8.555, 7.192], [9.772, 6.998, 8.413], [6.275, 4.542, 5.395], [2.343, 4.837, 3.188], [0.64, 5.967, 4.886], [4.537, 3.239, 3.594], [2.513, 9.698, 7.504]], "Sc": [[3.69, 1.328, 4.488]], "Si": [[0.085, 4.946, 6.068], [9.601, 3.032, 10.117], [7.167, 2.379, 8.556], [3.527, 4.005, 2.446], [0.908, 5.62, 3.318], [8.082, 9.802, 8.249], [1.924, 7.582, 0.961], [5.834, 0.331, 9.862], [4.591, 4.295, 8.348], [7.142, 7.211, 1.646], [2.336, 2.713, 9.713], [8.476, 6.939, 7.42], [4.728, 8.801, 2.12], [9.974, 8.353, 2.098], [6.964, 4.973, 6.859], [4.608, 6.229, 0.721], [1.048, 2.093, 5.086], [6.571, 0.574, 5.919], [4.141, 9.571, 7.696], [1.368, 2.157, 2.001], [4.186, 8.836, 4.955], [6.103, 3.368, 4.296], [1.148, 6.432, 8.26], [6.1, 7.605, 8.864], [0.542, 0.33, 10.115], [9.36, 9.763, 4.94], [8.336, 4.438, 2.389], [3.81, 6.839, 6.962], [1.719, 8.737, 6.436]]}}, "structure_relaxed_by_dft": {"cubic_cell_side_angstrom": 10.146, "positions_angstrom": {"N": [[4.965, 9.928, 6.114], [4.558, 7.93, 8.114], [7.377, 1.025, 7.365], [6.833, 9.14, 9.201], [6.865, 6.494, 7.779], [0.872, 6.979, 2.279], [0.01, 1.688, 1.032], [6.229, 3.768, 7.941], [0.931, 9.069, 0.924], [1.723, 1.903, 3.564], [4.316, 9.623, 3.482], [3.626, 7.564, 1.293], [2.708, 2.922, 1.29], [6.669, 1.735, 10.001], [2.118, 7.224, 7.082], [8.632, 5.472, 6.466], [6.149, 6.847, 0.296]], "O": [[4.611, 5.04, 1.855], [1.742, 6.623, 9.769], [2.4, 1.82, 5.921], [9.874, 4.507, 2.971], [8.754, 2.853, 8.729], [9.887, 1.113, 5.175], [3.498, 3.119, 8.681], [0.926, 3.583, 9.631], [6.039, 1.89, 5.012], [9.505, 0.024, 9.024], [0.943, 5.033, 7.481], [9.687, 9.167, 3.469], [8.651, 3.993, 0.856], [5.127, 9.885, 1.032], [6.056, 7.92, 2.615], [8.507, 8.08, 1.415], [7.656, 5.882, 2.41], [1.867, 1.123, 9.525], [0.189, 8.935, 5.995], [0.292, 3.467, 5.524], [2.556, 9.069, 5.084], [4.252, 5.347, 9.552], [4.366, 7.298, 5.466], [4.609, 0.481, 8.798], [4.152, 5.262, 7.096], [7.711, 9.89, 5.034], [7.321, 3.458, 3.202], [8.276, 8.563, 7.175], [9.765, 7.027, 8.415], [6.306, 4.545, 5.383], [2.349, 4.851, 3.163], [0.655, 5.948, 4.894], [4.533, 3.236, 3.598], [2.531, 9.709, 7.504]], "Sc": [[3.651, 1.332, 4.48]], "Si": [[0.092, 4.944, 6.086], [9.588, 3.036, 10.097], [7.159, 2.366, 8.566], [3.532, 4.002, 2.442], [0.908, 5.612, 3.323], [8.08, 9.799, 8.241], [1.917, 7.568, 0.971], [5.86, 0.319, 9.871], [4.592, 4.291, 8.356], [7.146, 7.218, 1.645], [2.324, 2.704, 9.705], [8.471, 6.952, 7.42], [4.729, 8.778, 2.111], [9.962, 8.355, 2.102], [6.962, 4.991, 6.865], [4.616, 6.216, 0.718], [1.027, 2.09, 5.116], [6.577, 0.572, 5.914], [4.156, 9.594, 7.692], [1.345, 2.155, 2.022], [4.187, 8.834, 4.937], [6.116, 3.367, 4.288], [1.135, 6.453, 8.261], [6.094, 7.606, 8.864], [0.537, 0.331, 10.126], [9.359, 9.771, 4.939], [8.35, 4.44, 2.375], [3.811, 6.85, 6.964], [1.729, 8.76, 6.435]]}}, "run_times": ["a learned potential's quench at 7 K/ps in LAMMPS, 4 melts to a run, 4 runs (396 to 399 atoms): 4,811 to 4,943 s each on 4 vCPUs (AMD EPYC).", "a learned potential's quench of 6 small cells in LAMMPS (81 atoms): 201 s on 4 vCPUs (Intel Xeon).", "r²SCAN relaxation, 6 runs (78 to 81 atoms): 22 to 87 s each on 16 vCPUs (AMD EPYC, Intel Xeon).", "r²SCAN single point, 6 runs (78 to 81 atoms): 6 to 14 s each on 16 vCPUs (AMD EPYC, Intel Xeon).", "HSE06 single point, 6 runs (78 to 81 atoms): 13 to 37 s each on 16 vCPUs (AMD EPYC, Intel Xeon)."]}